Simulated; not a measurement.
{"formula": "Ba4TiIr2O10", "space_group": "Cmc2_1", "property": "magnetic ground state among collinear orders", "method": {"name": "r²SCAN", "program": "dft", "known_error": "On insulators without a U in our tests, it told rightly whether a magnet has a net moment or is an antiferromagnet in 124 of 135, missed measured ordered moments by 0.4 μB on average, and gave an order to 9 of 22 that really have none. Its competing phases and elements may have used any of our builds. Put on one zero, their energies agreed within 0.13 meV per atom in nine of ten, but about one magnetic run in fifty ended in another state."}, "notes": ["The values leave out spin–orbit coupling."], "caution": "Some of these results are doubtful; see the notes after them.", "values": {"magnetic_order": "none", "kind_of_order_is_decided_in_this_method": true, "net_moment_μB_per_formula_unit": 0.0}, "structure": {"cell": {"a": 5.8, "b": 13.322, "c": 13.097}, "sites": [["Ba", "4a", 0, 0.0108, 0], ["Ba", "4a", 0, 0.214, 0.2473], ["Ba", "4a", 0, 0.281, 0.5255], ["Ba", "4a", 0, 0.4878, 0.779], ["Ti", "4a", 0, 0.386, 0.0444], ["Ir", "4a", 0, 0.1274, 0.7404], ["Ir", "4a", 0, 0.2455, 0.8856], ["O", "4a", 0, 0.0185, 0.2316], ["O", "4a", 0, 0.2137, 0.0343], ["O", "4a", 0, 0.2849, 0.7338], ["O", "4a", 0, 0.4802, 0.5352], ["O", "8b", 0.2209, 0.3554, 0.9232], ["O", "8b", 0.2362, 0.1347, 0.8551], ["O", "8b", 0.248, 0.3716, 0.1357]], "relaxed_in": "r²SCAN", "starting_structure": "a guess, made by putting other elements into another crystal's structure, and relaxing or resizing it with learned potentials"}, "ground_state": {"method": "r²SCAN", "program": "dft", "energy_above_hull_meV_per_atom": 0}, "notes_on_the_results": {"notes": ["No moments survive from a start with parallel spins.", "In our tests on compounds of Rh, Ir, Pd, Pt or Au with oxygen or a halogen, so narrow a gap in r²SCAN was typically 45 to 65% narrower than HSE06's, which may itself be too wide."]}}